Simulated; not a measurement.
{"series": "Pairs of P on a site of Si with a defect on a site of O in zircon-type HfSiO4, at the charge 0", "what_changes": "the partner", "about": "These values are gathered from the members' own records, and the series may have further members that aren't given here. A pair of members is compared in the methods that have both. The methods disagree on it if two put it in opposite orders, each by more than any stated margin, and it's otherwise too close to tell if one is within that margin. Signs are counted likewise. A percentage is null where the mean size is within the margin. Agreement between methods doesn't show that they're right.", "quantities": [{"quantity": "the relaxation volume, in Å³", "methods_and_checks": ["Plane-wave PAW DFT, from supercells' stresses, with each method on its own lattice. Against measurements, and as a share of their mean size, HSE06 missed the volumes of 12 dopants in Si, Ge, GaAs and diamond by 20% on average, the pressure shifts of 16 levels in Si, Ge, GaAs and InP by 19%, and the traceless dipoles of 6 defects in Si and diamond by 26%, with every clear sign right. Most of those levels' shifts are largely the band's own. No other host was checked, and so no oxide or nitride."], "members": [{"member": "F on a site of O", "HSE06": 2.3, "DD-r²SCAN": 2.0, "r²SCAN": 2.1}, {"member": "N on a site of O", "HSE06": -0.6, "DD-r²SCAN": -0.6, "r²SCAN": -0.6}], "agreement": {"margin": 0.7, "all methods": {"on_each_member's_sign": {"agree": 1, "disagree": 0, "too_close_to_tell": 1}, "on_each_pair's_order": {"agree": 1, "disagree": 0}}, "DD-r²SCAN against HSE06": {"on_each_member's_sign": {"agree": 1, "disagree": 0, "too_close_to_tell": 1}, "on_each_pair's_order": {"agree": 1, "disagree": 0}, "mean_difference": -0.15, "mean_absolute_difference_as_percent_of_the_mean_size": 10.3, "mean_absolute_difference_in_changes_between_members_as_percent_of_their_mean_size": 10.3}, "r²SCAN against HSE06": {"on_each_member's_sign": {"agree": 1, "disagree": 0, "too_close_to_tell": 1}, "on_each_pair's_order": {"agree": 1, "disagree": 0}, "mean_difference": -0.1, "mean_absolute_difference_as_percent_of_the_mean_size": 6.9, "mean_absolute_difference_in_changes_between_members_as_percent_of_their_mean_size": 6.9}}}]}